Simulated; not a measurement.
{"series": "Adsorption of BF3 on hydroxylated HfO₂", "what_changes": "its form and face", "about": "These values are gathered from the members' own records, and the series may have further members that aren't given here. A pair of members is compared in the methods that have both. The methods disagree on it if two put it in opposite orders, each by more than any stated margin, and it's otherwise too close to tell if one is within that margin. Signs are counted likewise. A percentage is null where the mean size is within the margin. Agreement between methods doesn't show that they're right.", "quantities": [{"quantity": "adsorption energy, in eV", "methods_and_checks": ["Plane-wave PAW DFT, with one adsorbate in a periodic slab's cell. A learned potential proposed the poses, r²SCAN+rVV10 relaxed the best, and the other functionals took its lowest structure, which they relaxed again on metals and left as it was elsewhere, so another form may be lower in them. Each value is for the lowest structure found in which the adsorbate stays whole, counted from the clean slab and the free adsorbate, and is negative for binding. A member that reacted in every start, or in effect in its lowest structure, is missing. Reactions weren't searched for and no barrier was calculated, so a member with no remark on a lower product may be only metastable too. Members can also differ in their cell, as each one's coverage shows, and unlike surfaces in their slab's thickness and in how fully they're ended."], "members": [{"member": "hydroxylated monoclinic HfO₂(-111), with 2.3 terminal OH and 2.3 bridging OH per nm²", "note": "0.8 per nm²; B bonded to the surface's O at 1.45 Å; its class is unchecked against measurements", "r²SCAN+rVV10": -2.09, "rev-vdW-DF2": -1.7, "RPBE-D3": -1.33, "HSE06-D3": -1.93, "ωB97M-V": -2.09}, {"member": "hydroxylated monoclinic HfO₂(001), with 7.6 bridging OH per nm²", "note": "0.9 per nm²; F bonded to the surface's Hf at 2.23 Å, hydrogen-bonded; its class is unchecked against measurements", "r²SCAN+rVV10": -1.92, "rev-vdW-DF2": -1.59, "RPBE-D3": -1.23, "HSE06-D3": -1.81, "ωB97M-V": -1.91}, {"member": "amorphous HfO₂ with 6.7 OH per nm²", "note": "0.8 per nm²; B bonded to the surface's O at 1.43 Å, hydrogen-bonded, with 1 O–H bond of the slab opened, reaching below the outermost atoms; its class is unchecked against measurements", "r²SCAN+rVV10": -2.0, "rev-vdW-DF2": -1.72, "RPBE-D3": -1.38, "HSE06-D3": -1.94, "ωB97M-V": -1.93}], "agreement": {"margin": 0.05, "all methods": {"on_each_member's_sign": {"agree": 3, "disagree": 0}, "on_each_pair's_order": {"agree": 1, "disagree": 0, "too_close_to_tell": 2}}, "rev-vdW-DF2 against r²SCAN+rVV10": {"on_each_member's_sign": {"agree": 3, "disagree": 0}, "on_each_pair's_order": {"agree": 2, "disagree": 0, "too_close_to_tell": 1}, "mean_difference": 0.333, "mean_absolute_difference_as_percent_of_the_mean_size": 16.6, "mean_absolute_difference_in_changes_between_members_as_percent_of_their_mean_size": 64.7}, "RPBE-D3 against r²SCAN+rVV10": {"on_each_member's_sign": {"agree": 3, "disagree": 0}, "on_each_pair's_order": {"agree": 2, "disagree": 0, "too_close_to_tell": 1}, "mean_difference": 0.69, "mean_absolute_difference_as_percent_of_the_mean_size": 34.4, "mean_absolute_difference_in_changes_between_members_as_percent_of_their_mean_size": 82.4}, "HSE06-D3 against r²SCAN+rVV10": {"on_each_member's_sign": {"agree": 3, "disagree": 0}, "on_each_pair's_order": {"agree": 2, "disagree": 0, "too_close_to_tell": 1}, "mean_difference": 0.11, "mean_absolute_difference_as_percent_of_the_mean_size": 5.5, "mean_absolute_difference_in_changes_between_members_as_percent_of_their_mean_size": 58.8}, "ωB97M-V against r²SCAN+rVV10": {"on_each_member's_sign": {"agree": 3, "disagree": 0}, "on_each_pair's_order": {"agree": 2, "disagree": 0, "too_close_to_tell": 1}, "mean_difference": 0.0267, "mean_absolute_difference_as_percent_of_the_mean_size": 1.3, "mean_absolute_difference_in_changes_between_members_as_percent_of_their_mean_size": 41.2}}}]}